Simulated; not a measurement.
{"formula": "HfPtCu", "space_group": "Cmcm", "property": "orbital make-up of the electronic states", "method": {"name": "r²SCAN, with Löwdin's projections of the states", "program": "our DFT code", "known_error": "In our tests on 61 crystals, our DFT code and VASP agreed within 0.05 eV on a centre and 1 point on a share nine times in ten, but another choice of orbitals often changes a share by 10 to 60% of itself, and typically moves a centre by 0.1 eV, or by 0.3 for an early metal's d and 0.7 for a metal's p."}, "notes": ["Our DFT code projects the states on free atoms' orbitals, made orthogonal by Löwdin's method, and our own script averages over energy, so counts and shares are approximate.", "A shell's centre is the mean energy of the middle 80% of its filled states, over all its element's atoms, and its marks are the means around their 10% and 90% points. Its count includes its share of the bonds, so a formally empty shell has one too.", "Energies are from the Fermi level, and states are counted down to −12 eV, or −17 for Hf 5d. A shell may have gaps between its marks, so its centre is a mean and needn't be a level. Weight in a distant band can pull a mark far out, and the centre too.", "Densities of states are of both spins, and are converged to about 5%, except beside narrow peaks and in dips. Those at the Fermi level are averaged over about 0.1 eV, so beside a steep edge they take in its tail.", "The rest of the states lies in shells that aren't named, such as most elements' outer s, or in no orbital, as between the atoms. Most metals' empty p shells aren't projected on, so their neighbours' counts and shares take in part of that weight.", "These states are calculated without spin–orbit coupling, which would split Hf 5d and Pt 5d."], "caution": "The crystal's structure or ground state is in some doubt; see the notes after the results.", "values": {"filled_shells": {"Hf 5d": {"electrons_per_atom": 3.0, "centre_eV": -3.09, "lower_mark_eV": -5.9, "upper_mark_eV": -0.5}, "Pt 5d": {"electrons_per_atom": 8.9, "centre_eV": -4.35, "lower_mark_eV": -5.7, "upper_mark_eV": -2.5}, "Cu 3d": {"electrons_per_atom": 9.7, "centre_eV": -2.97, "lower_mark_eV": -4.6, "upper_mark_eV": -2.0}}, "states_at_the_fermi_level_per_eV_per_atom": 0.36, "mean_states_per_eV_per_atom_in_ranges_from_the_fermi_level": {"−1.5 to 0 eV": 0.48, "−0.3 to 0 eV": 0.36, "0 to 0.3 eV": 0.4, "0 to 1.5 eV": 0.51}, "shares_at_the_fermi_level_percent": {"Hf 5d": 47, "Pt 5d": 12, "Cu 3d": 8, "the rest": 33}, "states_at_the_fermi_level_per_eV_per_atom_of_its_element": {"Hf 5d": 0.5, "Pt 5d": 0.13, "Cu 3d": 0.091}}, "structure": {"cell": {"a": 4.276, "b": 9.009, "c": 5.117}, "sites": [["Hf", "4c", 0, 0.2883, 0.25], ["Pt", "4c", 0, 0.603, 0.25], ["Cu", "4a", 0, 0, 0]], "relaxed_in": "r²SCAN", "starting_structure": "a guess, made by putting other elements into another crystal's structure, and relaxing or resizing it with learned potentials"}, "ground_state": {"method": "r²SCAN", "program": "our DFT code", "energy_above_hull_meV_per_atom": 0, "magnetic_order": "none"}, "notes_on_the_results": {"notes": ["Within 1.5 eV of the Fermi level the density of states, per eV and atom and averaged over about 0.1 eV, is highest (0.73) at −0.50 eV. Within 1.5 eV of the Fermi level it is lowest (0.35) at −0.10 eV.", "The remaining notes are on the crystal's structure and ground state.", "Learned potentials relaxed some other structures of this formula and put them higher, and DFT didn't calculate them, so one may still be lower."]}, "run_times": {"this_property": ["Our DFT code, r²SCAN single point with density of states (6 atoms, 567 k-points, 3,757-point k-mesh for the density of states): 24 s on 16 vCPUs (AMD EPYC)."]}}